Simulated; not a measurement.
{"property": "segregation of a dopant, solute or vacancy to a planar fault", "host": "GaP", "host_structure": "zinc-blende", "fault": "coherent twin boundary on (1 1 1)", "guest": "Se on a site of P, at a charge of +1", "series": ["Guests on sites of P at the coherent twin boundary on (1 1 1) in zinc-blende GaP"], "definition": "A segregation energy is that of the cell with the guest at a site, less that with it at the reference, 8.3 Å from the fault's middle. A negative one means that the fault binds the guest. The twin is a rotated one, which keeps the crystal's polarity. The cell has a uniform background of opposite charge, and no free carriers. The record is for this charge alone, which needn't be the stable one. The fault is polar: in r²SCAN an electron's potential energy steps by −0.003 eV across it, as the height rises towards the cation face. So a positive guest lies 0.003 eV higher anywhere above the fault, until free carriers screen the step. Its energies are shifted to count from the crystal on the other side, with the repeated cell's own field taken out. Every method takes r²SCAN's step, so they agree more than they otherwise would. ", "method": "r²SCAN in VASP 6.6.1, with plane waves and PAW, in a fixed periodic cell of 288 sites, in which the faults lie 19 Å apart and the guest 13.4 Å from its images. The learned potential PET-MAD, which knows no charge, relaxed 24 starts, with the guest or its neighbours pushed off each site. r²SCAN relaxed every atom, from each ideal site, shaken and without symmetry. It took the PAW files P, Ga and Se, and our own optimiser moved the atoms. Any Bader charges are critic2's, on VASP's grid, and any moments are within the PAW spheres. The plane waves had a cutoff of 350 eV, with Gaussian smearing of 0.01 eV, and energies are taken to zero width. The k-mesh was 2×2×1, shifted off Γ. Each final structure was run with and without spin, unless it had closed shells and a gap of over 0.4 eV, and the lower state kept. HSE06 and PBEsol repeated the main sites as single points on r²SCAN's structures, at 350 and 350 eV. The structures were scaled by 1.001 for PBEsol, which brings the pure host to that functional's own volume. HSE06 began from r²SCAN's spin, at the one k-point (¼, ¼, ¼) and with a coarser grid for the orbitals, and its energies add r²SCAN's change from those to its own mesh and grid. There is no spin–orbit coupling, and no vibration or temperature. Neighbours are listed out to 2.89 Å, or to 1.22 times the nearest one's distance if that is more. The clean fault's and the perfect crystal's values are from smaller cells, with their own meshes and cutoffs. VASP's warning BRMIX is harmless where it comes from starting a charged cell with neutral atoms' densities.", "known_errors": "No segregation energy has been checked against a measurement. Wider or longer cells moved ten guests' energies by 0.003 eV (3%) on average, and at most by 0.019. A search with about three times the starts, and harder shakes, changed one of 32 cases drawn at random by over 0.01 eV: an interstitial H, by 0.08. None of those guests had a lone pair. Any checks and tests that are quoted were made in another program, our DFT code, on like cells. On 33 cases in semiconductors, the two programs' segregation energies differed on average by 0.005 eV (2%) in r²SCAN and 0.004 (2%) in HSE06, and at most by 0.04 of 1.5 eV.", "segregation_energy_on_the_site_nearest_the_fault's_middle_eV": {"r2SCAN": -0.026, "HSE06": -0.022, "PBEsol": -0.024}, "agreement": "The methods agree on the sign. They span 0.004, or 17% of their mean size.", "sites": [{"height_ang": 1.19, "segregation_energy_eV": {"r2SCAN": -0.026, "HSE06": -0.022, "PBEsol": -0.024}, "r2SCAN": {"without_the_guest": {"stacking": "hexagonal", "neighbours_ang": "3 Ga at 2.368, 1 Ga at 2.378"}, "neighbours_ang": "3 Ga at 2.531, 1 Ga at 2.544", "move_off_the_site_ang": 0.0, "bader_charge_e": -0.8, "gap_on_a_mesh_that_misses_the_band_edges_eV": 1.79}}, {"height_ang": -1.98, "segregation_energy_eV": {"r2SCAN": -0.001, "HSE06": 0.001, "PBEsol": -0.001}, "r2SCAN": {"without_the_guest": {"stacking": "cubic", "neighbours_ang": "4 Ga at 2.368"}, "neighbours_ang": "4 Ga at 2.531", "move_off_the_site_ang": 0.0, "bader_charge_e": -0.8, "gap_on_a_mesh_that_misses_the_band_edges_eV": 1.73}}, {"height_ang": 4.35, "segregation_energy_eV": {"r2SCAN": 0.004}, "r2SCAN": {"without_the_guest": {"stacking": "cubic", "neighbours_ang": "4 Ga at 2.367"}, "neighbours_ang": "4 Ga at 2.530", "move_off_the_site_ang": 0.0, "bader_charge_e": -0.7, "gap_on_a_mesh_that_misses_the_band_edges_eV": 1.83}}, {"height_ang": -5.14, "segregation_energy_eV": {"r2SCAN": -0.001}, "r2SCAN": {"without_the_guest": {"stacking": "cubic", "neighbours_ang": "4 Ga at 2.367"}, "neighbours_ang": "4 Ga at 2.530", "move_off_the_site_ang": 0.01, "bader_charge_e": -0.7, "gap_on_a_mesh_that_misses_the_band_edges_eV": 1.84}}, {"height_ang": 7.5, "segregation_energy_eV": {"r2SCAN": 0.003}, "r2SCAN": {"without_the_guest": {"stacking": "cubic", "neighbours_ang": "4 Ga at 2.367"}, "neighbours_ang": "4 Ga at 2.530", "move_off_the_site_ang": 0.0, "bader_charge_e": -0.7, "gap_on_a_mesh_that_misses_the_band_edges_eV": 1.85}}, {"height_ang": -8.29, "role": "the reference", "stands_at_eV": 0.0, "r2SCAN": {"without_the_guest": {"stacking": "cubic", "neighbours_ang": "4 Ga at 2.367"}, "neighbours_ang": "4 Ga at 2.530", "move_off_the_site_ang": 0.0, "bader_charge_e": -0.7, "gap_on_a_mesh_that_misses_the_band_edges_eV": 1.85}}], "clean_fault_r2SCAN": {"energy_mJ_per_m2": 20.4, "expansion_along_the_normal_ang": 0.013, "volume_for_each_site_ang3": 20.43}, "perfect_crystal_r2SCAN": {"space_group": "F-43m (216)", "unstrained_cell_to_which_the_indices_refer": {"a_ang": 5.466, "b_ang": 5.466, "c_ang": 5.466, "alpha": 90.0, "beta": 90.0, "gamma": 90.0}, "bulk_modulus_at_fixed_shape_and_sites_GPa": 91, "unstrained_gap_on_its_own_denser_mesh_eV": 1.9}, "structures_r2SCAN": {"about": "The atoms are those nearest the guest, in Å from it, with z along the fault's normal.", "cell_ang": [[11.596, -6.695, 0.0], [0.0, 13.39, 0.0], [0.0, 0.0, 37.899]], "at_a_height_of_1.19_ang": ["Se 0.000 0.000 0.000", "Ga 2.065 1.192 0.849", "Ga 0.000 -2.384 0.849", "Ga -2.064 1.192 0.849", "Ga 0.001 0.001 -2.544", "P -1.951 -3.359 -0.007", "P 1.951 -3.359 -0.007", "P -3.884 -0.010 -0.007", "P 1.933 3.369 -0.007", "P 3.885 -0.010 -0.007", "P -1.933 3.369 -0.007", "P 1.934 1.115 3.183", "P -1.933 1.115 3.183", "P 0.000 -2.234 3.183", "P 0.001 -2.252 -3.185", "P -1.951 1.128 -3.185", "P 1.952 1.128 -3.185"], "at_the_reference": ["Se 0.000 0.000 0.000", "Ga 0.000 2.383 0.849", "Ga -2.064 -1.192 0.849", "Ga 2.064 -1.192 0.849", "Ga -0.001 0.002 -2.533", "P 1.950 3.359 -0.007", "P 3.884 0.010 -0.007", "P -1.934 -3.369 -0.007", "P 1.934 -3.369 -0.007", "P -3.884 0.010 -0.007", "P -1.951 3.359 -0.007", "P -0.001 -2.252 -3.169", "P 0.000 2.230 3.184", "P 1.950 1.129 -3.169", "P -1.933 -1.118 3.184", "P 1.934 -1.118 3.184", "P -1.953 1.129 -3.169"]}, "run_times": ["r²SCAN relaxation of the perfect crystal, in VASP (2 atoms): 101 s on 16 vCPUs (AMD EPYC).", "r²SCAN relaxation of a fault, with single points of it and of the perfect crystal, in VASP, 2 runs (24 to 44 atoms): 534 to 1,458 s each on 32 vCPUs (AMD EPYC).", "a search of a guest's sites and forms on the learned potential PET-MAD (288 atoms): 181 s on 16 vCPUs (AMD EPYC).", "r²SCAN runs of the wide cell without a guest, in VASP, 2 runs (288 atoms): 1,116 to 5,786 s each on 32 vCPUs (AMD EPYC).", "r²SCAN relaxation and single point of a guest at one site, in VASP, 6 runs (288 atoms): 3,263 to 5,285 s each on 32 vCPUs (AMD EPYC, Intel Xeon).", "HSE06 single points on r²SCAN's structures, in VASP, 3 runs (288 atoms): 5,015 to 8,163 s each on 32 vCPUs (AMD EPYC).", "PBEsol search for the perfect crystal's volume, in VASP (2 atoms): 11 s on 16 vCPUs (AMD EPYC).", "PBEsol single points on r²SCAN's structures, in VASP, 3 runs (288 atoms): 697 to 932 s each on 32 vCPUs (AMD EPYC)."]}